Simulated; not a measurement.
{"formula": "SrAg2F8", "space_group": "I-4", "property": "elastic stiffness", "method": {"name": "r²SCAN, from the stresses under strains of about 1% with the atoms relaxed, at 0 K", "program": "dft", "known_error": "In our tests of r²SCAN on semiconductors and insulators without moments, the bulk modulus was typically 6% from the measured one (167 crystals), and the shear modulus 4%, mostly too high (57)."}, "notes": ["The constants are the independent ones, in Voigt's notation, with x along a and y in the plane of a and b.", "The first three moduli are a polycrystal's, as Hill's means of Reuss's and Voigt's bounds, and they give the sound speeds and the Debye temperature. The hydrostatic bulk modulus is a single crystal's, in the limit of zero pressure. The minimum conductivity is Cahill's estimate of what vibrations alone would carry in the same solid fully disordered, at high temperature, and isn't the crystal's.", "An elastically stable crystal can still have unstable vibrations.", "The remaining notes are on the crystal's structure and ground state.", "In our tests on oxides and fluorides of Cu or Ag that is beyond divalent, the gap in r²SCAN was typically 45 to 65% narrower than HSE06's, which may itself be too wide."], "structure": {"cell": {"a": 9.477, "c": 7.019}, "sites": [["Ag", "8g", 0.1615, 0.2213, 0.618], ["Sr", "2a", 0, 0, 0], ["Sr", "2c", 0, 0.5, 0.25], ["F", "8g", 0.0217, 0.8359, 0.7089], ["F", "8g", 0.0435, 0.7674, 0.2894], ["F", "8g", 0.0939, 0.4021, 0.5458], ["F", "8g", 0.1557, 0.233, 0.014]], "relaxed_in": "r²SCAN", "starting_structure": "a guess, made by putting other elements into another crystal's structure, and relaxing or resizing it with learned potentials"}, "values": {"bulk_modulus_GPa": 33.3, "shear_modulus_GPa": 9.7, "young_modulus_GPa": 26.6, "poisson_ratio": 0.37, "elastically_stable": true, "elastic_constants_GPa": {"C11": 51.5, "C12": 33.6, "C13": 23.2, "C33": 42.0, "C44": 7.7, "C66": 15.0, "C16": -4.6}, "density_g_per_cm3": 4.8, "hydrostatic_bulk_modulus_GPa": 32.7, "bulk_modulus_bounds_GPa": [32.7, 33.9], "shear_modulus_bounds_GPa": [9.1, 10.4], "universal_anisotropy_index": 0.78, "bulk_over_shear_modulus": 3.42, "young_moduli_along_x_y_z_GPa": [24.1, 24.1, 29.4], "linear_compressibilities_along_x_y_z_per_TPa": [7.53, 7.53, 15.5], "longitudinal_sound_speed_km_per_s": 3.11, "transverse_sound_speed_km_per_s": 1.42, "mean_sound_speed_km_per_s": 1.61, "debye_temperature_K": 197, "minimum_lattice_thermal_conductivity_W_per_m_K": 0.56}, "ground_state": {"method": "r²SCAN", "program": "dft", "energy_above_hull_meV_per_atom": 0, "magnetic_order": "none"}, "run_times": {"this_property": ["r²SCAN relaxation in a fixed cell for the elastic constants, 5 runs (22 atoms, 4×4×4 k-mesh): from 13 s (2 steps) to 31 s (4 steps) on 16 vCPUs (AMD EPYC), summing to 2.1 min."]}}